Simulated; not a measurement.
{"reaction": "Mo(cyclo[CH2CHCHCHCHCHCH])(CO)2 + Si(NH2)(OSiH3)3 → MoH(NHSi(OSiH3)3)(cyclo[CH2CHCHCHCHCHCH])(CO)2", "site": "Si(NH2)(OSiH3)3 stands for an amino group on oxide. The surface is silicon oxynitride.", "fragment": "Mo(cyclo[CH2CHCHCHCHCHCH])(CO)2 is a fragment of the precursor Mo(cyclo[CH2CHCHCHCHCHCH])(CO)3, and the cost of making it is left out.", "what": "Oxidative addition. It breaks H–N, and makes Mo–H and Mo–N.", "about": "In area-selective deposition, unwanted growth often starts at a few sites or flaws of the surface that should stay bare. This is one first reaction at such a site, of a precursor, a fragment of one, an inhibitor, a co-reactant or a by-product. The second reactant is a small molecule that stands for one site of a surface, and its other groups only cap the bonds that would go on into the solid. It's free in the gas, so it lacks the solid's stiffness, crowding and neighbouring sites, and a cap that bends round and binds can set a value or a trend. Each molecule is taken as a monomer, though some dimerise, as many of Al's do. The entropies and rates are those of two free molecules, so they don't give a chance of sticking to a surface. The reaction was listed by rule, so the same pair may react faster in another way, and its molecules may never have been made. A complex may be held by a cap, and needn't be the lowest. Formulas show which atoms were joined at the start, and no multiple bonds.", "method": {"program": "PySCF 2.15.1, in Gaussian basis sets with density fitting. Elements beyond Kr have scalar-relativistic core potentials, and lighter ones no relativity.", "search": "The learned potential OrbMol-v2 searched each molecule's shapes, conformers and spins. It sought the path from random guesses with the bonds half made, and by drawing the free molecules together, and followed each saddle down on both sides. Isomers of one complex are taken to interconvert freely.", "structures": "The lowest few forms of each molecule and the lowest path's saddles were relaxed in ωB97X-D3(BJ), in def2-TZVP with def2-SVP on C and H. So were that path's intermediates, and the reactants' complex and the deepest one where the potential binds them by over 34 kJ/mol, in one whole spin. That functional also gave the harmonic vibrations (by finite differences), the dipoles, the Mayer bond orders and the Hirshfeld charges, whose free atoms are spherical, spin-restricted Hartree–Fock ones.", "energies": "Single points on those structures in def2-TZVPD, with no counterpoise correction. ωB97M-V is the main method, and each molecule has the spin that is lowest in it. Open shells are unrestricted, and so is a singlet saddle, pair's complex or molecule with a partly filled d shell, where ωB97X-D3(BJ) finds that lower. Those states were tested for stability only in that functional, from which the others start. The d⁰ molecules of Cr, Ru and Os were tested too, unless a doubt says otherwise, but are taken as open shells only where all four functionals prefer that by 8 kJ/mol or more, since exact exchange favours it. Other singlet molecules are restricted and untested. r²SCAN has no exact exchange, and usually puts barriers too low. Spin–orbit coupling is left out, but for the levels of free O, OH and halogen atoms, which are from separate first-order PBE0 runs in our DFT code.", "thermal_terms": "Ideal gases at 1 bar, of rigid rotors with unscaled harmonic vibrations, each in one conformer. The entropy of modes under about 100 cm⁻¹ is damped by Grimme's formula. All the methods share these terms.", "rates": "Transition-state theory from the free reactants over each saddle, with Eckart's tunnelling. That is in series with their meeting, as hard spheres 5 Å across, and with the products' parting, by detailed balance with such a meeting (or for a single product, with its falling apart at kT/h). They're forward rates, in the limit of high pressure, with any complex in a steady state. An error of 10 kJ/mol changes one eightfold at 300 °C. The shared entropies' error can be tenfold too, and isn't in the spread."}, "known_errors": ["Against measurements on small molecules, ωB97M-V missed three of our five marks. Its reaction enthalpies are off by 7 kJ/mol on average (8%) in 27 cases with no transition metal, which passed, and by 20 (24%) in 14 with one, which missed. Its 16 rates of abstraction are off threefold on average, which passed. Its 12 other rates are off twentyfold, and their changes between like cases by 106%, which missed. The worst are its only two of transition metals: Ti(NMe2)4 with NH3 is ten million times too slow, for no known reason, and Fe(CO)4 with H2, which changes spin, 20,000 times too fast. Its 20 activation energies are off by 7 kJ/mol (42%), which missed. In that order CCSD(T), which lacks that Ti case, is off by 6%, 16%, elevenfold, eightfold and 21%. Four more cases have no calculated rate. Nearly all the rates are of silanes and germanes, and none is of Mo, W, Ru, Rh or Ir, nor of an exchange between centres, a silylation, an addition to an oxo or a transfer of O.", "In 47 random cases with a rate, most of them small, a separate search from other random starts gave one over ten times higher in 1 (2%), by 300,000 times, and over ten times lower in 2.", "DFT refines only the potential's lowest saddle for a stage, unless that fails. ", "No site's model was checked against a measurement on a surface. So a small difference between two sites may be chance."], "molecules": {"Mo(cyclo[CH2CHCHCHCHCHCH])(CO)2": {"spin": "singlet", "charges_e": ["Mo +0.37"], "dipole_D": 3.88, "symmetry_number": 1}, "Si(NH2)(OSiH3)3": {"spin": "singlet", "reacting_bonds": ["H–N 1.01 Å, order 0.93"], "dipole_D": 1.16, "symmetry_number": 1}, "MoH(NHSi(OSiH3)3)(cyclo[CH2CHCHCHCHCHCH])(CO)2": {"spin": "singlet", "reacting_bonds": ["Mo–H 1.69 Å, order 0.80", "Mo–N 2.14 Å, order 0.68"], "charges_e": ["Mo +0.40"], "dipole_D": 5.41, "symmetry_number": 1}}, "the_parted_bond_in_the_product": "H–N 3.58 Å, order 0.00", "reaction_enthalpy_at_298_K_kJ_mol": {"ωB97M-V": -64.8, "PW6B95-D3(BJ)": -55.6, "PBE0-D3(BJ)": -51.3, "r²SCAN-D4": -57.0, "range": "13.5 kJ/mol, 24% of their mean size", "signs": "agree"}, "of_which_zero_point_kJ_mol": -0.6, "reaction_entropy_at_298_K_J_mol_K": -223.8, "ωB97M-V_reaction_free_energy_at_1_bar_kJ_mol": {"100 °C": 19.3, "200 °C": 42.4, "300 °C": 65.4, "400 °C": 88.4}, "paths": [{"whole_spin": "singlet", "tries": 360, "path": "The lowest found. A lower one may exist.", "stages": [{"saddle_between": "the reactants' complex and the product, by descents on the potential, whose saddle is like this one", "imaginary_mode_cm-1": "982i", "enthalpy_over_the_free_reactants_at_298_K_kJ_mol": {"ωB97M-V": 11.5, "PW6B95-D3(BJ)": 8.3, "PBE0-D3(BJ)": -1.4, "r²SCAN-D4": -9.5, "range": "21.0 kJ/mol, of values near zero", "signs": "differ"}, "of_which_zero_point_kJ_mol": -6.6, "entropy_at_298_K_J_mol_K": -221.8, "parting": ["H–N 1.59 Å, order 0.13"], "forming": ["Mo–H 1.69 Å, order 0.54", "Mo–N 2.18 Å, order 0.47"], "other_bonds_between_the_two": ["C–H 1.61 Å, order 0.23"], "charge_on_the_first_reactants_atoms_e": 0.26, "structure_Å": "Mo 0.00 0.00 0.00; C 0.04 -0.74 2.19; H -0.54 -0.34 3.02; C -0.60 -1.73 1.42; H -1.60 -2.03 1.75; C -0.09 -2.39 0.24; H -0.85 -2.95 -0.32; C 1.10 -2.19 -0.42; H 1.19 -2.66 -1.40; C 2.37 -1.61 0.18; H 2.81 -2.30 0.92; H 3.10 -1.49 -0.63; C 2.11 -0.24 0.80; H 2.91 0.50 0.69; C 1.26 -0.05 1.90; H 1.41 0.86 2.49; C -0.46 1.81 0.52; O -0.75 2.89 0.83; C 1.04 0.81 -1.51; O 1.73 1.25 -2.31; N -1.71 -0.42 -1.29; H -1.37 0.88 -0.43; H -2.42 -1.04 -0.93; Si -1.95 0.20 -2.83; O -3.39 -0.30 -3.42; Si -3.85 -0.73 -4.94; H -3.09 -1.93 -5.38; H -5.30 -1.06 -4.91; H -3.60 0.37 -5.90; O -1.87 1.82 -2.82; Si -1.32 3.05 -3.75; H -1.07 2.59 -5.14; H -2.34 4.13 -3.77; H -0.06 3.59 -3.18; O -0.80 -0.27 -3.91; Si 0.02 -1.66 -4.17; H -0.61 -2.80 -3.46; H 1.42 -1.52 -3.68; H 0.05 -1.95 -5.62"}], "lowest_complexes_found": [{"what": "the reactants' complex", "enthalpy_over_the_free_reactants_at_298_K_kJ_mol": {"ωB97M-V": -118.8, "PW6B95-D3(BJ)": -123.5, "PBE0-D3(BJ)": -122.6, "r²SCAN-D4": -123.3, "range": "4.7 kJ/mol, 4% of their mean size", "signs": "agree"}, "entropy_at_298_K_J_mol_K": -216.9, "parting": ["H–N 1.02 Å, order 0.90"], "forming": ["Mo–H 2.76 Å, order 0.03", "Mo–N 2.30 Å, order 0.36"], "charge_on_the_first_reactants_atoms_e": -0.1}]}], "rates": {"°C": [100, 200, 300, 400], "log10_rate_constant_cm3_per_molecule_and_s": {"ωB97M-V": [-19.5, -19.1, -18.8, -18.6], "PW6B95-D3(BJ)": [-19.0, -18.7, -18.5, -18.3], "PBE0-D3(BJ)": [-17.9, -17.8, -17.7, -17.7], "r²SCAN-D4": [-16.7, -16.9, -17.0, -17.0], "range": [2.8, 2.2, 1.8, 1.6]}, "ωB97M-V_log10_chance_per_collision": [-9.8, -9.5, -9.2, -9.0], "ωB97M-V_limited_at_300_°C_by": "a saddle", "ωB97M-V_tunnelling_factor_at_the_highest_saddle": [1.8, 1.4, 1.3, 1.2]}, "doubts": ["Some of these results are doubtful; see the notes after them."], "notes_on_the_results": {"doubts": ["In ωB97X-D3(BJ) MoH(NHSi(OSiH3)3)(cyclo[CH2CHCHCHCHCHCH])(CO)2 has a singlet form at least 64 kJ/mol lower, in which a new C–H bond has formed and a ligand has left the Mo, so it may not last.", "The product's values are for its lowest isomer, whose new ligands are 138° apart. The path may end in a higher isomer that has them side by side, and no way between the two was sought."]}, "run_times": ["search over shapes, conformers and spins, with the learned potential OrbMol-v2, 2 runs (19 to 20 atoms): 65 to 135 s each on 4 vCPUs (Intel Xeon).", "ωB97X-D3(BJ) relaxations and vibrations, and single points in four functionals, in PySCF (20 atoms): 4,567 s on 8 vCPUs (AMD EPYC).", "ωB97X-D3(BJ) relaxations and vibrations, and single points in four functionals, in PySCF (19 atoms): 1,183 s on 16 vCPUs (AMD EPYC).", "search over shapes, conformers and spins, with the learned potential OrbMol-v2 (39 atoms): 574 s on 16 vCPUs (AMD EPYC).", "ωB97X-D3(BJ) relaxations and vibrations, and single points in four functionals, in PySCF (39 atoms): 27,277 s on 32 vCPUs (AMD EPYC).", "search for a reaction's path, with the learned potential OrbMol-v2, 3 runs (39 atoms): 1,088 to 3,097 s each on 16 vCPUs (AMD EPYC, Intel Xeon).", "ωB97X-D3(BJ) saddle search and vibrations, and single points in four functionals, in PySCF (39 atoms): 19,959 s on 32 vCPUs (AMD EPYC).", "ωB97X-D3(BJ) relaxation of a complex, its vibrations, and single points in four functionals, in PySCF (39 atoms): 20,184 s on 32 vCPUs (AMD EPYC).", "search for forms with the ligands in other places, with the learned potential OrbMol-v2 (39 atoms): 61 s on 4 vCPUs (AMD EPYC)."]}